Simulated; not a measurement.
{"formula": "Fr2IF", "space_group": "P4/nmm", "property": "Bader charges", "method": {"name": "r²SCAN+rVV10, with Bader's analysis of the density", "program": "our DFT code", "known_error": "In our tests on over 100 crystals, our DFT code's and VASP's mean charges of an element differed by 0.01 e in the median, and by about 0.3 e at most, in perchlorates, where our DFT code's match a calculation with all the electrons."}, "notes": ["A Bader charge is not an oxidation state: in a salt it's usually smaller, and in an alloy it also counts how the atoms share the space.", "Our own script averages the atoms' charges, and gives any maximum of the density on a bond between two like atoms of a non-metal or metalloid to those atoms.", "The values leave out spin–orbit coupling.", "The remaining notes are on the crystal's structure and ground state.", "Nearly all the compounds of Fr from which the hull is built are copies of like elements' compounds, so a missing competing phase is likelier than usual.", "The gap of a halide in r²SCAN+rVV10 is typically 25 to 35% too narrow, by our tests.", "With spin–orbit coupling a gap in r²SCAN+rVV10 is usually too narrow, so it needn't be nearer the real one than the gap without."], "structure": {"origin_choice": 2, "cell": {"a": 5.606, "c": 10.978}, "sites": [["Fr", "2a", 0.75, 0.25, 0], ["Fr", "2c", 0.25, 0.25, 0.3441], ["I", "2c", 0.25, 0.25, 0.7098], ["F", "2c", 0.25, 0.25, 0.0913]], "relaxed_in": "r²SCAN+rVV10", "starting_structure": "a guess, made by putting other elements into another crystal's structure, with its cell estimated from like compounds, by learned potentials and a fit to DFT's volumes"}, "values": {"mean_charges_e": {"Fr": 0.86, "I": -0.81, "F": -0.9}, "mean_basin_volumes_Å3": {"Fr": 43.6, "I": 62.0, "F": 17.6}}, "ground_state": {"method": "r²SCAN+rVV10", "program": "our DFT code", "energy_above_hull_meV_per_atom": 20, "magnetic_order": "none"}, "notes_on_the_results": {"notes": ["The basins leave out 3% of the cell, where the density is under 0.001 electrons per bohr³."]}, "run_times": {"this_property": ["Our DFT code, r²SCAN+rVV10 single point with Bader charges (8 atoms, 128 k-points): 50 s on 4 vCPUs (Intel Xeon)."]}}